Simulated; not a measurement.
{"formula": "Fr2NaScF6", "space_group": "Fm-3m", "property": "elastic stiffness", "method": {"name": "r²SCAN, from the stresses under strains of about 1% with the atoms relaxed, at 0 K", "program": "dft", "known_error": "In our tests of r²SCAN on semiconductors and insulators without moments, the bulk modulus was typically 6% from the measured one (167 crystals), and the shear modulus 4%, mostly too high (57)."}, "notes": ["The constants are the independent ones, in Voigt's notation.", "The first three moduli are a polycrystal's, as Hill's means of Reuss's and Voigt's bounds, and they give the sound speeds and the Debye temperature. The hydrostatic bulk modulus is a single crystal's, in the limit of zero pressure. The minimum conductivity is Cahill's estimate of what vibrations alone would carry in the same solid fully disordered, at high temperature, and isn't the crystal's.", "An elastically stable crystal can still have unstable vibrations.", "The values leave out spin–orbit coupling.", "The remaining notes are on the crystal's structure and ground state.", "Nearly all the compounds of Fr from which the hull is built are copies of like elements' compounds, so a missing competing phase is likelier than usual.", "The gap of a halide in r²SCAN is typically 25 to 35% too narrow, by our tests.", "With spin–orbit coupling a gap in r²SCAN is usually too narrow, so it needn't be nearer the real one than the gap without."], "structure": {"cell": {"a": 8.962}, "sites": [["Fr", "8c", 0.25, 0.25, 0.25], ["Na", "4a", 0, 0, 0], ["Sc", "4b", 0.5, 0.5, 0.5], ["F", "24e", 0.2725, 0, 0]], "relaxed_in": "r²SCAN", "starting_structure": "a guess, made by putting other elements into another crystal's structure, with its cell estimated from like compounds, by learned potentials and a fit to DFT's volumes"}, "values": {"bulk_modulus_GPa": 39.0, "shear_modulus_GPa": 17.6, "young_modulus_GPa": 45.9, "poisson_ratio": 0.3, "elastically_stable": true, "elastic_constants_GPa": {"C11": 53.3, "C12": 31.8, "C44": 24.5}, "density_g_per_cm3": 5.8, "hydrostatic_bulk_modulus_GPa": 39.0, "bulk_modulus_bounds_GPa": [39.0, 39.0], "shear_modulus_bounds_GPa": [16.2, 19.0], "universal_anisotropy_index": 0.87, "bulk_over_shear_modulus": 2.21, "young_moduli_along_x_y_z_GPa": [29.5, 29.5, 29.5], "linear_compressibilities_along_x_y_z_per_TPa": [8.55, 8.55, 8.55], "longitudinal_sound_speed_km_per_s": 3.28, "transverse_sound_speed_km_per_s": 1.74, "mean_sound_speed_km_per_s": 1.95, "debye_temperature_K": 221, "minimum_lattice_thermal_conductivity_W_per_m_K": 0.55}, "ground_state": {"method": "r²SCAN", "program": "dft", "energy_above_hull_meV_per_atom": 0, "magnetic_order": "none"}, "run_times": {"this_property": ["r²SCAN relaxation in a fixed cell for the elastic constants, 3 runs (10 atoms, 5×5×5 k-mesh): from 15 s (1 step) to 65 s (4 steps) on 4 vCPUs (Intel Xeon), summing to 2.4 min."]}}